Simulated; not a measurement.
{"formula": "BaPt2As2", "space_group": "C2/m", "property": "plasma frequency and Fermi velocity", "method": {"name": "r²SCAN", "program": "The DFT code and BoltzTraP2 26.3.1", "known_error": "In our tests on 28 metals, its plasma frequencies missed the measured ones by 13% in the median and were mostly too high, most of all in the magnets Fe and FeSn, at 1.7 and 2.6 times the measured."}, "notes": ["BoltzTraP2 interpolated the bands from 3573 irreducible k-points. The sums over the Fermi surface are at 300 K, without spin–orbit coupling. The plasma frequency is Drude's, unscreened. All electrons are taken to have one mean free path λ, which isn't calculated. Correlations that make electrons heavier are left out."], "caution": "Some of these results are doubtful; see the notes after them.", "values": {"plasma_frequency_eV": 0.47, "rms_fermi_velocity_1e5_m_per_s": 2.24, "resistivity_times_mean_free_path_1e-16_ohm_m2": 573, "lowest_plasma_frequency_eV": 0.32, "highest_plasma_frequency_eV": 0.64, "resistivity_times_mean_free_path_along_best_axis_1e-16_ohm_m2": 329, "resistivity_times_mean_free_path_along_worst_axis_1e-16_ohm_m2": null}, "structure": {"cell": {"a": 11.379, "b": 4.737, "c": 4.71, "beta": 107.51}, "sites": [["Ba", "2a", 0, 0, 0], ["Pt", "4i", 0.2368, 0, 0.6565], ["As", "4i", 0.315, 0, 0.2145]], "relaxed_in": "r²SCAN", "starting_structure": "a guess, made by putting other elements into another crystal's structure, and relaxing or resizing it with learned potentials"}, "ground_state": {"method": "r²SCAN", "program": "dft", "energy_above_hull_meV_per_atom": 59, "magnetic_order": "none"}, "notes_on_the_results": {"notes": ["The plasma frequency is 0.64 eV along c, 0.38 along b and 0.32 normal to the bc plane, with a root mean square of 0.47. On their own k-mesh, these sums have 0.040 states per eV and atom at the Fermi level.", "The resistivity times λ is 329 × 10⁻¹⁶ Ω m² along c, 823 along b and 1000 normal to the bc plane, with a harmonic mean of 573. A product of over 999 isn't given as a value, since it is only rough, and the k-mesh's noise can make it far too low.", "In this method it has few carriers, whose number rests on a slight overlap of the bands, so these figures are only rough.", "The remaining notes are on the crystal's structure and ground state.", "The ground state's bands, in r²SCAN, touch or overlap only slightly, and that functional can close a real gap."]}, "run_times": {"this_property": ["r²SCAN single point with band energies (5 atoms, 400 k-points, bands at 179 k-points): 22 s on 4 vCPUs (AMD EPYC).", "r²SCAN single point with band energies, 7 runs (5 atoms, 400 k-points): from 8 s (bands at 466 k-points) to 16 s (bands at 1,786 k-points) on 16 vCPUs, summing to 84 s.", "BoltzTraP2, band interpolation and Boltzmann transport, 3 runs (5 atoms): from 2 s (2 bands, 179 irreducible k-points) to 9 s (3 bands, 1,338 irreducible k-points) on 4 vCPUs (AMD EPYC), summing to 13 s.", "BoltzTraP2, band interpolation and Boltzmann transport (5 atoms, 3 bands, 3,573 irreducible k-points): 29 s on 32 vCPUs (Intel Xeon).", "Together these used 40 vCPU-minutes."]}}